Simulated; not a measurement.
{"formula": "Ni14CuIn", "space_group": "Amm2", "property": "Bader charges", "method": {"name": "r²SCAN, with Bader's analysis of the density", "program": "our DFT code", "known_error": "In our tests on over 100 crystals, our DFT code's and VASP's mean charges of an element differed by 0.01 e in the median, and by about 0.3 e at most, in perchlorates, where our DFT code's match a calculation with all the electrons."}, "notes": ["Sites are numbered by element in the order of the structure's list, and are given only where an element's atoms differ by 0.05 e or more.", "A Bader charge is not an oxidation state: in a salt it's usually smaller, and in an alloy it also counts how the atoms share the space.", "Our own script averages the atoms' charges, and gives any maximum of the density on a bond between two like atoms of a non-metal or metalloid to those atoms.", "Electrons between the atoms, as in an electride, count as an atom's unless the density has a maximum there.", "The remaining notes are on the crystal's structure and ground state.", "r²SCAN can give a metal moments that are too large, or that the real one lacks, and can choose the wrong order."], "structure": {"cell": {"a": 8.202, "b": 5.01, "c": 8.68}, "sites": [["Ni", "2a", 0, 0, 0], ["Ni", "2a", 0, 0, 0.5006], ["Ni", "4c", 0.2416, 0, 0.163], ["Ni", "4c", 0.2489, 0, 0.6656], ["Ni", "4d", 0, 0.2489, 0.7483], ["Ni", "4e", 0.5, 0.2501, 0.083], ["Ni", "8f", 0.2396, 0.246, 0.9176], ["Cu", "2b", 0.5, 0, 0.835], ["In", "2b", 0.5, 0, 0.3334]], "relaxed_in": "r²SCAN", "starting_structure": "a guess, made by putting other elements into a known structure and scaling its cell"}, "values": {"mean_charges_e": {"Ni": -0.03, "Cu": -0.03, "In": 0.52}, "charges_of_unlike_sites_e": {"Ni1": 0.01, "Ni2": 0.01, "Ni3": -0.04, "Ni4": 0.01, "Ni5": -0.02, "Ni6": -0.13, "Ni7": -0.03}, "mean_basin_volumes_Å3": {"Ni": 11.0, "Cu": 10.9, "In": 13.3}}, "ground_state": {"method": "r²SCAN", "program": "our DFT code", "energy_above_hull_meV_per_atom": 80, "magnetic_order": "ferromagnetic"}, "run_times": {"this_property": ["Our DFT code, r²SCAN single point with Bader charges (16 atoms, 1,296 k-points, spin-polarised): 11 min on 16 vCPUs (Intel Xeon)."]}}